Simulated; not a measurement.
{"formula": "La15GdO24", "space_group": "C2", "property": "orbital make-up of the electronic states", "method": {"name": "r²SCAN, with Löwdin's projections of the states", "program": "our DFT code", "known_error": "In our tests on 61 crystals, our DFT code and VASP agreed within 0.05 eV on a centre and 1 point on a share nine times in ten, but another choice of orbitals often changes a share by 10 to 60% of itself, and typically moves a centre by 0.1 eV, or by 0.3 for an early metal's d and 0.7 for a metal's p."}, "notes": ["Our DFT code projects the states on free atoms' orbitals, made orthogonal by Löwdin's method, and our own script averages over energy, so counts and shares are approximate.", "A shell's centre is the mean energy of the middle 80% of its filled states, over all its element's atoms, and its marks are the means around their 10% and 90% points. Its count includes its share of the bonds, so a formally empty shell has one too.", "What a shell has below the lowest energy that is counted, as in the 2s bands of N, O and F, is left out, so its count can be short.", "r²SCAN puts Gd's filled 4f states about 3 eV too high, and its empty ones too low.", "Energies are from the valence-band top, and states are counted down to −12 eV. A shell may have gaps between its marks, so its centre is a mean and needn't be a level. Weight in a distant band can pull a mark far out, and the centre too.", "The shares of the highest filled and the lowest empty state are means over any states that are degenerate with them. Those within 0.3 eV can differ, since a flatter band nearby can outweigh that state.", "The d shells of La and Gd are wide enough to take in part of the neighbours' states, so their weight in the filled states can be too high.", "The f shell of La is empty in the free atom, so its count is mixed in from other states, and its weight in the filled states depends much on the projection.", "r²SCAN puts the empty f levels of La too low, so their share of the lowest empty states can be too high.", "These states are calculated without spin–orbit coupling, which would split Gd 4f.", "The remaining notes are on the crystal's structure and ground state.", "The gap in r²SCAN is typically 20 to 30% too narrow, by our tests.", "r²SCAN can choose the wrong magnetic order, or give one to a crystal that really has none."], "caution": "Some of these results are doubtful; see the notes after them.", "structure": {"cell": {"a": 16.01, "b": 11.339, "c": 11.338, "beta": 134.86}, "sites": [["La", "2a", 0, 0.0005, 0], ["La", "2a", 0, 0.5, 0], ["La", "2b", 0, 0.5573, 0.5], ["La", "4c", 0.0006, 0.2776, 0.7494], ["La", "4c", 0.0019, 0.7813, 0.7497], ["La", "4c", 0.2198, 0.0301, 0.4716], ["La", "4c", 0.2222, 0.5286, 0.973], ["La", "4c", 0.2493, 0.2775, 0.7768], ["La", "4c", 0.2484, 0.7808, 0.7193], ["Gd", "2b", 0, 0.0606, 0.5], ["O", "4c", 0.0974, 0.9126, 0.4916], ["O", "4c", 0.1025, 0.1506, 0.2134], ["O", "4c", 0.1024, 0.4068, 0.7128], ["O", "4c", 0.1022, 0.6507, 0.9911], ["O", "4c", 0.1256, 0.1346, 0.769], ["O", "4c", 0.129, 0.4184, 0.2776], ["O", "4c", 0.1282, 0.6415, 0.4794], ["O", "4c", 0.1289, 0.9182, 0.9823], ["O", "4c", 0.1348, 0.1758, 0.5162], ["O", "4c", 0.1394, 0.3799, 0.0175], ["O", "4c", 0.1405, 0.6762, 0.7617], ["O", "4c", 0.14, 0.8804, 0.2638]], "relaxed_in": "r²SCAN", "starting_structure": "a guess, made by putting other elements into another crystal's structure, and relaxing or resizing it with learned potentials"}, "values": {"filled_shells": {"La 5d": {"electrons_per_atom": 1.2, "centre_eV": -1.59, "lower_mark_eV": -2.2, "upper_mark_eV": -0.7}, "La 4f": {"electrons_per_atom": 0.2, "centre_eV": -0.76, "lower_mark_eV": -1.8, "upper_mark_eV": -0.2}, "Gd 5d": {"electrons_per_atom": 1.2, "centre_eV": -1.56, "lower_mark_eV": -2.2, "upper_mark_eV": -0.7}, "Gd 4f": {"electrons_per_atom": 7.1, "centre_eV": -1.99, "lower_mark_eV": -2.2, "upper_mark_eV": -1.2}, "O 2p": {"electrons_per_atom": 4.8, "centre_eV": -1.1, "lower_mark_eV": -2.1, "upper_mark_eV": -0.3}}, "shares_within_0.3_eV_of_the_valence_band_top_percent": {"O 2p": 87, "La 4f": 4, "La 5d": 2, "Gd 4f": 1, "the rest": 5}, "shares_within_0.3_eV_of_the_conduction_band_bottom_percent": {"La 5d": 25, "La 4f": 16, "O 2p": 7, "Gd 4f": 1, "Gd 5d": 1, "the rest": 50}, "shares_of_the_highest_filled_state_percent": {"O 2p": 88, "La 4f": 3, "Gd 4f": 1, "La 5d": 1, "the rest": 7}, "shares_of_the_lowest_empty_state_percent": {"La 5d": 19, "La 4f": 14, "O 2p": 5, "Gd 4f": 1, "the rest": 60}, "other_spins_edge_below_the_valence_band_top_eV": 0.01, "other_spins_edge_above_the_conduction_band_bottom_eV": 0.01, "top_and_bottom_have_opposite_spins": true}, "ground_state": {"method": "r²SCAN", "program": "our DFT code", "energy_above_hull_meV_per_atom": 5, "magnetic_order": "ferromagnetic", "kind_of_order_is_decided_in_this_method": false}, "notes_on_the_results": {"notes": ["The rest of the states lies in shells that aren't named, such as most elements' outer s, or in no orbital, as between the atoms. At the conduction-band bottom it is so large that the named shells are a poor description. Most metals' empty p shells aren't projected on, so their neighbours' counts and shares take in part of that weight.", "The remaining notes are on the crystal's structure and ground state.", "The magnetic order is undecided, since the lowest states are too close to rank with confidence. The spins lie 9.8 Å or more apart and hardly couple, so they would be paramagnetic at all but the lowest temperatures."]}, "run_times": {"this_property": ["Our DFT code, r²SCAN single point with density of states (40 atoms, 3×3×3 k-mesh, 7×7×7 k-mesh for the density of states, spin-polarised): 12 min on 16 vCPUs (AMD EPYC)."]}}